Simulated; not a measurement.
{"series": "Ordered monolayers: R = octadecyl; bare Rh(111); 5.36 molecules per nm²", "what_changes": "the head", "about": "These values are gathered from the members' own records, and the series may have further members that aren't given here. A pair of members is compared in the methods that have both. The methods disagree on it if two put it in opposite orders, each by more than any stated margin, and it's otherwise too close to tell if one is within that margin. Signs are counted likewise. A percentage is null where the mean size is within the margin. Agreement between methods doesn't show that they're right.", "quantities": [{"quantity": "the energy of the equation, per molecule, in eV", "methods_and_checks": ["Plane-wave PAW DFT in VASP 6.6.1, at 0 K with no vibrations. rev-vdW-DF2 relaxed the structures, and r²SCAN+rVV10, optB88-vdW and BEEF-vdW are single points on those. These calculations missed our marks against measured monolayers, as their changes of work function are off by 69 to 87%, mostly too negative, and their energies are unchecked. A second, harder search of 55 random layers found a packing over 0.1 eV lower for 3 of them, by up to 0.3 eV (16%). It moved their changes of work function, which depend strongly on the packing, by about 0.14 eV (12%) on average, and by up to 1.6 eV."], "members": [{"member": "R–C≡CH → RCC* + ½ H₂", "rev-vdW-DF2": -3.39, "r²SCAN+rVV10": -3.57, "optB88-vdW": -3.84, "BEEF-vdW": -2.76}, {"member": "R–NH₂ → RNH₂*", "rev-vdW-DF2": -2.34, "r²SCAN+rVV10": -2.46, "optB88-vdW": -2.94, "BEEF-vdW": -1.86}, {"member": "R–OH → RO* + ½ H₂", "rev-vdW-DF2": -1.62, "r²SCAN+rVV10": -1.71, "optB88-vdW": -2.27, "BEEF-vdW": -1.19}, {"member": "R–SH → RS* + ½ H₂", "rev-vdW-DF2": -3.24, "r²SCAN+rVV10": -3.39, "optB88-vdW": -3.78, "BEEF-vdW": -2.75}], "agreement": {"margin": 0.1, "all methods": {"on_each_member's_sign": {"agree": 4, "disagree": 0}, "on_each_pair's_order": {"agree": 5, "disagree": 0, "too_close_to_tell": 1}}, "r²SCAN+rVV10 against rev-vdW-DF2": {"on_each_member's_sign": {"agree": 4, "disagree": 0}, "on_each_pair's_order": {"agree": 6, "disagree": 0}, "mean_difference": -0.135, "mean_absolute_difference_as_percent_of_the_mean_size": 5.1, "mean_absolute_difference_in_changes_between_members_as_percent_of_their_mean_size": 4.8}, "optB88-vdW against rev-vdW-DF2": {"on_each_member's_sign": {"agree": 4, "disagree": 0}, "on_each_pair's_order": {"agree": 5, "disagree": 0, "too_close_to_tell": 1}, "mean_difference": -0.56, "mean_absolute_difference_as_percent_of_the_mean_size": 21.2, "mean_absolute_difference_in_changes_between_members_as_percent_of_their_mean_size": 10.6}, "BEEF-vdW against rev-vdW-DF2": {"on_each_member's_sign": {"agree": 4, "disagree": 0}, "on_each_pair's_order": {"agree": 5, "disagree": 0, "too_close_to_tell": 1}, "mean_difference": 0.508, "mean_absolute_difference_as_percent_of_the_mean_size": 19.2, "mean_absolute_difference_in_changes_between_members_as_percent_of_their_mean_size": 9.8}}}, {"quantity": "the change of work function, in eV", "methods_and_checks": ["Plane-wave PAW DFT in VASP 6.6.1, at 0 K with no vibrations. rev-vdW-DF2 relaxed the structures, and r²SCAN+rVV10, optB88-vdW and BEEF-vdW are single points on those. These calculations missed our marks against measured monolayers, as their changes of work function are off by 69 to 87%, mostly too negative, and their energies are unchecked. A second, harder search of 55 random layers found a packing over 0.1 eV lower for 3 of them, by up to 0.3 eV (16%). It moved their changes of work function, which depend strongly on the packing, by about 0.14 eV (12%) on average, and by up to 1.6 eV."], "members": [{"member": "R–C≡CH → RCC* + ½ H₂", "rev-vdW-DF2": -1.58, "r²SCAN+rVV10": -1.5, "optB88-vdW": -1.54, "BEEF-vdW": -1.39}, {"member": "R–NH₂ → RNH₂*", "rev-vdW-DF2": -3.38, "r²SCAN+rVV10": -3.4, "optB88-vdW": -3.37, "BEEF-vdW": -3.3}, {"member": "R–OH → RO* + ½ H₂", "rev-vdW-DF2": -1.66, "r²SCAN+rVV10": -1.56, "optB88-vdW": -1.61, "BEEF-vdW": -1.46}, {"member": "R–SH → RS* + ½ H₂", "rev-vdW-DF2": -2.01, "r²SCAN+rVV10": -1.95, "optB88-vdW": -1.98, "BEEF-vdW": -1.81}], "agreement": {"margin": 0.3, "all methods": {"on_each_member's_sign": {"agree": 4, "disagree": 0}, "on_each_pair's_order": {"agree": 5, "disagree": 0, "too_close_to_tell": 1}}, "r²SCAN+rVV10 against rev-vdW-DF2": {"on_each_member's_sign": {"agree": 4, "disagree": 0}, "on_each_pair's_order": {"agree": 5, "disagree": 0, "too_close_to_tell": 1}, "mean_difference": 0.055, "mean_absolute_difference_as_percent_of_the_mean_size": 3.0, "mean_absolute_difference_in_changes_between_members_as_percent_of_their_mean_size": 6.6}, "optB88-vdW against rev-vdW-DF2": {"on_each_member's_sign": {"agree": 4, "disagree": 0}, "on_each_pair's_order": {"agree": 5, "disagree": 0, "too_close_to_tell": 1}, "mean_difference": 0.0325, "mean_absolute_difference_as_percent_of_the_mean_size": 1.5, "mean_absolute_difference_in_changes_between_members_as_percent_of_their_mean_size": 2.3}, "BEEF-vdW against rev-vdW-DF2": {"on_each_member's_sign": {"agree": 4, "disagree": 0}, "on_each_pair's_order": {"agree": 5, "disagree": 0, "too_close_to_tell": 1}, "mean_difference": 0.167, "mean_absolute_difference_as_percent_of_the_mean_size": 7.8, "mean_absolute_difference_in_changes_between_members_as_percent_of_their_mean_size": 6.4}}}]}